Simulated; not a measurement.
{"series": "A film of wurtzite Al₀.₆₇Sc₀.₃₃N (0001), 8 cation planes thick, at the polar bulk's lattice, between Ti-ended TiN(111) electrodes, polarised upwards, with one added H atom", "what_changes": "the defect's depth, from the bottom", "about": "These values are gathered from the members' own records, and the series may have further members that aren't given here. A pair of members is compared in the methods that have both. The methods disagree on it if two put it in opposite orders, each by more than any stated margin, and it's otherwise too close to tell if one is within that margin. Signs are counted likewise. A percentage is null where the mean size is within the margin. Agreement between methods doesn't show that they're right.", "quantities": [{"quantity": "the energy to make the defect, in eV, against half of H₂", "methods_and_checks": ["Each is a shorted, periodic stack at 0 K, relaxed in r²SCAN+rVV10 in VASP from one domain, with interfaces that the learned potential PET-MAD proposed. The other methods are single points on that structure. The electrodes are strained onto the film, by amounts and in cells that can differ between members. An alloy is one ordered arrangement. A stack with an electrode of pure Fe, Co or Ni has collinear spin, and any other has no spin, even if it's magnetic. A defect can trade electrons with the electrodes, and a charged one is then a sheet of charge, which can cost more than a dilute one would. These energies have no measured values to be checked against. Faces of nearly the same energy can have very different barriers, and the search can miss a lower one. Between HfO₂, Hf₀.₅Zr₀.₅O₂ and ZrO₂ on one electrode, beyond the usual shift between those films, 30% of the barriers differed by over 0.25 eV (14% of their mean), and the worst by 2.5 eV, which can reverse the change on switching. So such a difference may come from the face that was found, and not from the film or electrode."], "members": [{"member": "in the bottom electrode", "note": "There is one in 55 Å², and the atom is -5.3 Å above the bottom cation plane.", "r²SCAN+rVV10": 2.57, "PBEsol": 2.45, "LDA": 2.33, "RPBE": 2.7}, {"member": "in the layer of cation plane 2", "note": "There is one in 55 Å², and the atom is 3.2 Å above the bottom cation plane.", "r²SCAN+rVV10": 1.33, "PBEsol": 1.18, "LDA": 1.05, "RPBE": 1.51}, {"member": "in the layer of cation plane 3", "note": "There is one in 55 Å², and the atom is 4.0 Å above the bottom cation plane.", "r²SCAN+rVV10": 1.66, "PBEsol": 1.41, "LDA": 1.31, "RPBE": 1.65}, {"member": "in the layer of cation plane 4", "note": "There is one in 55 Å², and the atom is 6.4 Å above the bottom cation plane.", "r²SCAN+rVV10": 1.4, "PBEsol": 1.15, "LDA": 1.04, "RPBE": 1.39}, {"member": "in the layer of cation plane 5", "note": "There is one in 55 Å², and the atom is 8.9 Å above the bottom cation plane.", "r²SCAN+rVV10": 1.37, "PBEsol": 1.13, "LDA": 1.01, "RPBE": 1.41}, {"member": "in the layer of cation plane 6", "note": "There is one in 55 Å², and the atom is 11.4 Å above the bottom cation plane.", "r²SCAN+rVV10": 1.2, "PBEsol": 0.98, "LDA": 0.86, "RPBE": 1.25}, {"member": "in the layer of cation plane 7", "note": "There is one in 55 Å², and the atom is 14.0 Å above the bottom cation plane.", "r²SCAN+rVV10": 0.86, "PBEsol": 0.65, "LDA": 0.54, "RPBE": 0.93}, {"member": "in the top electrode", "note": "There is one in 55 Å², and the atom is 21.9 Å above the bottom cation plane.", "r²SCAN+rVV10": 2.8, "PBEsol": 2.54, "LDA": 2.36, "RPBE": 2.93}], "agreement": {"margin": 0.05, "all methods": {"on_each_member's_sign": {"agree": 8, "disagree": 0}, "on_each_pair's_order": {"agree": 24, "disagree": 1, "too_close_to_tell": 3}}, "PBEsol against r²SCAN+rVV10": {"on_each_member's_sign": {"agree": 8, "disagree": 0}, "on_each_pair's_order": {"agree": 25, "disagree": 0, "too_close_to_tell": 3}, "mean_difference": -0.212, "mean_absolute_difference_as_percent_of_the_mean_size": 12.9, "mean_absolute_difference_in_changes_between_members_as_percent_of_their_mean_size": 7.6}, "LDA against r²SCAN+rVV10": {"on_each_member's_sign": {"agree": 8, "disagree": 0}, "on_each_pair's_order": {"agree": 24, "disagree": 0, "too_close_to_tell": 4}, "mean_difference": -0.336, "mean_absolute_difference_as_percent_of_the_mean_size": 20.4, "mean_absolute_difference_in_changes_between_members_as_percent_of_their_mean_size": 9.0}, "RPBE against r²SCAN+rVV10": {"on_each_member's_sign": {"agree": 8, "disagree": 0}, "on_each_pair's_order": {"agree": 25, "disagree": 1, "too_close_to_tell": 2}, "mean_difference": 0.0725, "mean_absolute_difference_as_percent_of_the_mean_size": 4.7, "mean_absolute_difference_in_changes_between_members_as_percent_of_their_mean_size": 10.8}}}]}